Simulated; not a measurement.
{"series": "Pairs of a vacancy of Ge with a defect on a site of Ge in quartz-type GeO2, at the charge -1", "what_changes": "the partner", "about": "These values are gathered from the members' own records, and the series may have further members that aren't given here. A pair of members is compared in the methods that have both. The methods disagree on it if two put it in opposite orders, each by more than any stated margin, and it's otherwise too close to tell if one is within that margin. Signs are counted likewise. A percentage is null where the mean size is within the margin. Agreement between methods doesn't show that they're right.", "quantities": [{"quantity": "the relaxation volume with the Fermi level tied to the valence band's edge, in Å³", "methods_and_checks": ["Plane-wave PAW DFT, from supercells' stresses, with each method on its own lattice. Against measurements, and as a share of their mean size, HSE06 missed the volumes of 12 dopants in Si, Ge, GaAs and diamond by 20% on average, the pressure shifts of 16 levels in Si, Ge, GaAs and InP by 19%, and the traceless dipoles of 6 defects in Si and diamond by 26%, with every clear sign right. Most of those levels' shifts are largely the band's own. No other host was checked, and so no oxide or nitride."], "members": [{"member": "Hf on a site of Ge", "note": "This volume probably depends on the supercell.", "HSE06": 1.8, "DD-r²SCAN": 1.8, "r²SCAN": 1.2}, {"member": "P on a site of Ge", "note": "This volume probably depends on the supercell.", "HSE06": -40.4, "DD-r²SCAN": -39.3, "r²SCAN": -36.4}], "agreement": {"margin": 0.7, "all methods": {"on_each_member's_sign": {"agree": 2, "disagree": 0}, "on_each_pair's_order": {"agree": 1, "disagree": 0}}, "DD-r²SCAN against HSE06": {"on_each_member's_sign": {"agree": 2, "disagree": 0}, "on_each_pair's_order": {"agree": 1, "disagree": 0}, "mean_difference": 0.55, "mean_absolute_difference_as_percent_of_the_mean_size": 2.6, "mean_absolute_difference_in_changes_between_members_as_percent_of_their_mean_size": 2.6}, "r²SCAN against HSE06": {"on_each_member's_sign": {"agree": 2, "disagree": 0}, "on_each_pair's_order": {"agree": 1, "disagree": 0}, "mean_difference": 1.7, "mean_absolute_difference_as_percent_of_the_mean_size": 10.9, "mean_absolute_difference_in_changes_between_members_as_percent_of_their_mean_size": 10.9}}}]}